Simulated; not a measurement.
{"series": "Ordered monolayers: R–SH → RS* + ½ H₂; bare Nb(110); 3.72 molecules per nm²", "what_changes": "the tail", "about": "These values are gathered from the members' own records, and the series may have further members that aren't given here. A pair of members is compared in the methods that have both. The methods disagree on it if two put it in opposite orders, each by more than any stated margin, and it's otherwise too close to tell if one is within that margin. Signs are counted likewise. A percentage is null where the mean size is within the margin. Agreement between methods doesn't show that they're right.", "quantities": [{"quantity": "the energy of the equation, per molecule, in eV", "methods_and_checks": ["Plane-wave PAW DFT in VASP 6.6.1, at 0 K with no vibrations. rev-vdW-DF2 relaxed the structures, and r²SCAN+rVV10, optB88-vdW and BEEF-vdW are single points on those. These calculations missed our marks against measured monolayers, as their changes of work function are off by 69 to 87%, mostly too negative, and their energies are unchecked. A second, harder search of 55 random layers found a packing over 0.1 eV lower for 3 of them, by up to 0.3 eV (16%). It moved their changes of work function, which depend strongly on the packing, by about 0.14 eV (12%) on average, and by up to 1.6 eV."], "members": [{"member": "R = butyl", "rev-vdW-DF2": -3.02, "r²SCAN+rVV10": -3.25, "optB88-vdW": -3.06, "BEEF-vdW": -2.69}, {"member": "R = phenyl", "note": "A ring has leant over, and binds the metal through its own carbons, so its values are unlike an upright layer's, which in BEEF-vdW is often the lower.", "rev-vdW-DF2": -3.36, "r²SCAN+rVV10": -3.69, "optB88-vdW": -3.25, "BEEF-vdW": -2.58}, {"member": "R = octyl", "rev-vdW-DF2": -3.34, "r²SCAN+rVV10": -3.57, "optB88-vdW": -3.51, "BEEF-vdW": -2.98}, {"member": "R = 1H,1H,2H,2H-perfluorodecyl", "rev-vdW-DF2": -3.32, "r²SCAN+rVV10": -3.82, "optB88-vdW": -3.78, "BEEF-vdW": -3.2}, {"member": "R = dodecyl", "rev-vdW-DF2": -3.67, "r²SCAN+rVV10": -3.9, "optB88-vdW": -3.98, "BEEF-vdW": -3.28}, {"member": "R = octadecyl", "rev-vdW-DF2": -4.17, "r²SCAN+rVV10": -4.4, "optB88-vdW": -4.69, "BEEF-vdW": -3.7}], "agreement": {"margin": 0.1, "all methods": {"on_each_member's_sign": {"agree": 6, "disagree": 0}, "on_each_pair's_order": {"agree": 10, "disagree": 2, "too_close_to_tell": 3}}, "r²SCAN+rVV10 against rev-vdW-DF2": {"on_each_member's_sign": {"agree": 6, "disagree": 0}, "on_each_pair's_order": {"agree": 11, "disagree": 0, "too_close_to_tell": 4}, "mean_difference": -0.292, "mean_absolute_difference_as_percent_of_the_mean_size": 8.4, "mean_absolute_difference_in_changes_between_members_as_percent_of_their_mean_size": 24.2}, "optB88-vdW against rev-vdW-DF2": {"on_each_member's_sign": {"agree": 6, "disagree": 0}, "on_each_pair's_order": {"agree": 12, "disagree": 0, "too_close_to_tell": 3}, "mean_difference": -0.232, "mean_absolute_difference_as_percent_of_the_mean_size": 7.7, "mean_absolute_difference_in_changes_between_members_as_percent_of_their_mean_size": 66.7}, "BEEF-vdW against rev-vdW-DF2": {"on_each_member's_sign": {"agree": 6, "disagree": 0}, "on_each_pair's_order": {"agree": 10, "disagree": 1, "too_close_to_tell": 4}, "mean_difference": 0.408, "mean_absolute_difference_as_percent_of_the_mean_size": 11.7, "mean_absolute_difference_in_changes_between_members_as_percent_of_their_mean_size": 55.0}}}, {"quantity": "the change of work function, in eV", "methods_and_checks": ["Plane-wave PAW DFT in VASP 6.6.1, at 0 K with no vibrations. rev-vdW-DF2 relaxed the structures, and r²SCAN+rVV10, optB88-vdW and BEEF-vdW are single points on those. These calculations missed our marks against measured monolayers, as their changes of work function are off by 69 to 87%, mostly too negative, and their energies are unchecked. A second, harder search of 55 random layers found a packing over 0.1 eV lower for 3 of them, by up to 0.3 eV (16%). It moved their changes of work function, which depend strongly on the packing, by about 0.14 eV (12%) on average, and by up to 1.6 eV."], "members": [{"member": "R = butyl", "rev-vdW-DF2": -1.91, "r²SCAN+rVV10": -2.04, "optB88-vdW": -1.88, "BEEF-vdW": -1.79}, {"member": "R = phenyl", "note": "A ring has leant over, and binds the metal through its own carbons, so its values are unlike an upright layer's, which in BEEF-vdW is often the lower.", "rev-vdW-DF2": -1.6, "r²SCAN+rVV10": -1.75, "optB88-vdW": -1.56, "BEEF-vdW": -1.45}, {"member": "R = octyl", "rev-vdW-DF2": -1.9, "r²SCAN+rVV10": -2.04, "optB88-vdW": -1.87, "BEEF-vdW": -1.79}, {"member": "R = 1H,1H,2H,2H-perfluorodecyl", "rev-vdW-DF2": 0.14, "r²SCAN+rVV10": 0.02, "optB88-vdW": 0.19, "BEEF-vdW": 0.28}, {"member": "R = dodecyl", "rev-vdW-DF2": -1.9, "r²SCAN+rVV10": -2.03, "optB88-vdW": -1.87, "BEEF-vdW": -1.79}, {"member": "R = octadecyl", "rev-vdW-DF2": -1.89, "r²SCAN+rVV10": -2.03, "optB88-vdW": -1.87, "BEEF-vdW": -1.78}], "agreement": {"margin": 0.3, "all methods": {"on_each_member's_sign": {"agree": 5, "disagree": 0, "too_close_to_tell": 1}, "on_each_pair's_order": {"agree": 5, "disagree": 0, "too_close_to_tell": 10}}, "r²SCAN+rVV10 against rev-vdW-DF2": {"on_each_member's_sign": {"agree": 5, "disagree": 0, "too_close_to_tell": 1}, "on_each_pair's_order": {"agree": 5, "disagree": 0, "too_close_to_tell": 10}, "mean_difference": -0.135, "mean_absolute_difference_as_percent_of_the_mean_size": 8.7, "mean_absolute_difference_in_changes_between_members_as_percent_of_their_mean_size": 1.7}, "optB88-vdW against rev-vdW-DF2": {"on_each_member's_sign": {"agree": 5, "disagree": 0, "too_close_to_tell": 1}, "on_each_pair's_order": {"agree": 6, "disagree": 0, "too_close_to_tell": 9}, "mean_difference": 0.0333, "mean_absolute_difference_as_percent_of_the_mean_size": 2.1, "mean_absolute_difference_in_changes_between_members_as_percent_of_their_mean_size": 1.6}, "BEEF-vdW against rev-vdW-DF2": {"on_each_member's_sign": {"agree": 5, "disagree": 0, "too_close_to_tell": 1}, "on_each_pair's_order": {"agree": 6, "disagree": 0, "too_close_to_tell": 9}, "mean_difference": 0.123, "mean_absolute_difference_as_percent_of_the_mean_size": 7.9, "mean_absolute_difference_in_changes_between_members_as_percent_of_their_mean_size": 2.7}}}]}